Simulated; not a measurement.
{"series": "Adsorption of the compounds MCp2 on fluorinated anatase TiO₂(101), with 5.2 terminal F and 5.2 bridging F per nm²", "what_changes": "the central atom M", "about": "These values are gathered from the members' own records, and the series may have further members that aren't given here. A pair of members is compared in the methods that have both. The methods disagree on it if two put it in opposite orders, each by more than any stated margin, and it's otherwise too close to tell if one is within that margin. Signs are counted likewise. A percentage is null where the mean size is within the margin. Agreement between methods doesn't show that they're right.", "quantities": [{"quantity": "adsorption energy, in eV", "methods_and_checks": ["Plane-wave PAW DFT, with one adsorbate in a periodic slab's cell. A learned potential proposed the poses, r²SCAN+rVV10 relaxed the best, and the other functionals took its lowest structure, which they relaxed again on metals and left as it was elsewhere, so another form may be lower in them. Each value is for the lowest structure found in which the adsorbate stays whole, counted from the clean slab and the free adsorbate, and is negative for binding. A member that reacted in every start, or in effect in its lowest structure, is missing. Reactions weren't searched for and no barrier was calculated, so a member with no remark on a lower product may be only metastable too. Members can also differ in their cell, as each one's coverage shows, and unlike surfaces in their slab's thickness and in how fully they're ended."], "members": [{"member": "MgCp2", "note": "0.9 per nm²; Mg bonded to the surface's F at 2.00 Å, with 3 Mg–C bonds much stretched; on a denser k-mesh than usual; this state may have a partly filled band, so its energy may depend more than usual on the coverage; its class is unchecked against measurements; its own record has a doubt", "r²SCAN+rVV10": -1.34, "rev-vdW-DF2": -1.23, "RPBE-D3": -1.29}, {"member": "CoCp2", "note": "0.9 per nm²; no bond to the surface; on a denser k-mesh than usual; this state may have a partly filled band, so its energy may depend more than usual on the coverage; its class is unchecked against measurements; its own record has a doubt", "r²SCAN+rVV10": -2.56, "rev-vdW-DF2": -2.59, "RPBE-D3": -2.54}, {"member": "RuCp2", "note": "0.9 per nm²; no bond to the surface; its class is unchecked against measurements; its own record has a doubt", "r²SCAN+rVV10": -0.92, "rev-vdW-DF2": -0.86, "RPBE-D3": -0.95, "HSE06-D3": -0.68}], "agreement": {"margin": 0.05, "all methods": {"on_each_member's_sign": {"agree": 3, "disagree": 0}, "on_each_pair's_order": {"agree": 3, "disagree": 0}}, "rev-vdW-DF2 against r²SCAN+rVV10": {"on_each_member's_sign": {"agree": 3, "disagree": 0}, "on_each_pair's_order": {"agree": 3, "disagree": 0}, "mean_difference": 0.0467, "mean_absolute_difference_as_percent_of_the_mean_size": 4.1, "mean_absolute_difference_in_changes_between_members_as_percent_of_their_mean_size": 8.5}, "RPBE-D3 against r²SCAN+rVV10": {"on_each_member's_sign": {"agree": 3, "disagree": 0}, "on_each_pair's_order": {"agree": 3, "disagree": 0}, "mean_difference": 0.0133, "mean_absolute_difference_as_percent_of_the_mean_size": 2.1, "mean_absolute_difference_in_changes_between_members_as_percent_of_their_mean_size": 4.9}}}]}